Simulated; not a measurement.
{"series": "Adsorption of W(CO)6 on hydroxylated (0001) faces of semiconductors", "what_changes": "the compound", "about": "These values are gathered from the members' own records, and the series may have further members that aren't given here. A pair of members is compared in the methods that have both. The methods disagree on it if two put it in opposite orders, each by more than any stated margin, and it's otherwise too close to tell if one is within that margin. Signs are counted likewise. A percentage is null where the mean size is within the margin. Agreement between methods doesn't show that they're right.", "quantities": [{"quantity": "adsorption energy, in eV", "methods_and_checks": ["Plane-wave PAW DFT, with one adsorbate in a periodic slab's cell. A learned potential proposed the poses, r²SCAN+rVV10 relaxed the best, and the other functionals took its lowest structure, which they relaxed again on metals and left as it was elsewhere, so another form may be lower in them. Each value is for the lowest structure found in which the adsorbate stays whole, counted from the clean slab and the free adsorbate, and is negative for binding. A member that reacted in every start, or in effect in its lowest structure, is missing. Reactions weren't searched for and no barrier was calculated, so a member with no remark on a lower product may be only metastable too. Members can also differ in their cell, as each one's coverage shows, and unlike surfaces in their slab's thickness and in how fully they're ended."], "members": [{"member": "4H-SiC(0001), with one OH on each top Si atom", "note": "1.0 per nm²; no bond to the surface; its class is unchecked against measurements", "r²SCAN+rVV10": -0.42, "rev-vdW-DF2": -0.32, "RPBE-D3": -0.39, "HSE06-D3": -0.46, "ωB97M-V": -0.45}, {"member": "GaN(0001), with OH on three in four of the top Ga atoms and H₂O on the rest", "note": "1.0 per nm²; no bond to the surface; counted from a metastable form of the clean slab; its class is unchecked against measurements", "r²SCAN+rVV10": -0.44, "rev-vdW-DF2": -0.31, "RPBE-D3": -0.38, "HSE06-D3": -0.46, "ωB97M-V": -0.44}, {"member": "hydroxylated wurtzite ZnO(0001), with 5.6 bridging OH per nm²", "note": "0.9 per nm²; C bonded to the surface's O at 1.30 Å, with 5 Zn–O and 1 O–H bonds of the slab opened; its class is unchecked against measurements", "r²SCAN+rVV10": -1.46, "rev-vdW-DF2": -1.07, "RPBE-D3": -1.18, "HSE06-D3": -1.63, "ωB97M-V": -1.17}], "agreement": {"margin": 0.05, "all methods": {"on_each_member's_sign": {"agree": 3, "disagree": 0}, "on_each_pair's_order": {"agree": 2, "disagree": 0, "too_close_to_tell": 1}}, "rev-vdW-DF2 against r²SCAN+rVV10": {"on_each_member's_sign": {"agree": 3, "disagree": 0}, "on_each_pair's_order": {"agree": 2, "disagree": 0, "too_close_to_tell": 1}, "mean_difference": 0.207, "mean_absolute_difference_as_percent_of_the_mean_size": 26.7, "mean_absolute_difference_in_changes_between_members_as_percent_of_their_mean_size": 27.9}, "RPBE-D3 against r²SCAN+rVV10": {"on_each_member's_sign": {"agree": 3, "disagree": 0}, "on_each_pair's_order": {"agree": 2, "disagree": 0, "too_close_to_tell": 1}, "mean_difference": 0.123, "mean_absolute_difference_as_percent_of_the_mean_size": 15.9, "mean_absolute_difference_in_changes_between_members_as_percent_of_their_mean_size": 24.0}, "HSE06-D3 against r²SCAN+rVV10": {"on_each_member's_sign": {"agree": 3, "disagree": 0}, "on_each_pair's_order": {"agree": 2, "disagree": 0, "too_close_to_tell": 1}, "mean_difference": -0.0767, "mean_absolute_difference_as_percent_of_the_mean_size": 9.9, "mean_absolute_difference_in_changes_between_members_as_percent_of_their_mean_size": 14.4}, "ωB97M-V against r²SCAN+rVV10": {"on_each_member's_sign": {"agree": 3, "disagree": 0}, "on_each_pair's_order": {"agree": 2, "disagree": 0, "too_close_to_tell": 1}, "mean_difference": 0.0867, "mean_absolute_difference_as_percent_of_the_mean_size": 13.8, "mean_absolute_difference_in_changes_between_members_as_percent_of_their_mean_size": 30.8}}}]}